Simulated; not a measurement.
{"formula": "Cs2Ag2Se3", "space_group": "C2/c", "property": "Bader charges", "method": {"name": "r²SCAN+rVV10, with Bader's analysis of the density", "program": "our DFT code", "known_error": "In our tests on over 100 crystals, our DFT code's and VASP's mean charges of an element differed by 0.01 e in the median, and by about 0.3 e at most, in perchlorates, where our DFT code's match a calculation with all the electrons."}, "notes": ["Sites are numbered by element in the order of the structure's list, and are given only where an element's atoms differ by 0.05 e or more.", "A Bader charge is not an oxidation state: in a salt it's usually smaller, and in an alloy it also counts how the atoms share the space.", "Our own script averages the atoms' charges, and gives any maximum of the density on a bond between two like atoms of a non-metal or metalloid to those atoms.", "The remaining notes are on the crystal's structure and ground state.", "r²SCAN+rVV10 puts Cu's and Ag's filled d levels too high, so such a compound's gap is typically 0.6 to 1.1 eV too narrow, and can close."], "caution": "The crystal's structure or ground state is in some doubt; see the notes after the results.", "values": {"mean_charges_e": {"Cs": 0.78, "Ag": 0.19, "Se": -0.65}, "charges_of_unlike_sites_e": {"Se1": -0.81, "Se2": -0.56}, "mean_basin_volumes_Å3": {"Cs": 37.3, "Ag": 24.1, "Se": 31.7}}, "structure": {"cell": {"a": 9.658, "b": 12.403, "c": 7.36, "beta": 81.37}, "sites": [["Cs", "8f", 0.2025, 0.1094, 0.1123], ["Ag", "8f", 0.0795, 0.3432, 0.4713], ["Se", "4e", 0, 0.4732, 0.25], ["Se", "8f", 0.1154, 0.1756, 0.6494]], "relaxed_in": "r²SCAN+rVV10", "starting_structure": "a guess, made by putting other elements into another crystal's structure, and relaxing or resizing it with learned potentials"}, "ground_state": {"method": "r²SCAN+rVV10", "program": "our DFT code", "energy_above_hull_meV_per_atom": 58, "magnetic_order": "none"}, "notes_on_the_results": {"notes": ["The remaining notes are on the crystal's structure and ground state.", "The crystal's relaxation moved far from the starting structure."]}, "run_times": {"this_property": ["Our DFT code, r²SCAN+rVV10 single point with Bader charges (14 atoms, 96 k-points): 10 s on 16 vCPUs (AMD EPYC)."]}}